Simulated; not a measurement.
{"formula": "Cu6GaGe", "space_group": "Pmm2", "property": "orbital make-up of the electronic states", "method": {"name": "r²SCAN, with Löwdin's projections of the states", "program": "our DFT code", "known_error": "In our tests on 61 crystals, our DFT code and VASP agreed within 0.05 eV on a centre and 1 point on a share nine times in ten, but another choice of orbitals often changes a share by 10 to 60% of itself, and typically moves a centre by 0.1 eV, or by 0.3 for an early metal's d and 0.7 for a metal's p."}, "notes": ["Our DFT code projects the states on free atoms' orbitals, made orthogonal by Löwdin's method, and our own script averages over energy, so counts and shares are approximate.", "A shell's centre is the mean energy of the middle 80% of its filled states, over all its element's atoms, and its marks are the means around their 10% and 90% points. Its count includes its share of the bonds, so a formally empty shell has one too.", "Energies are from the Fermi level, and states are counted down to −12 eV, or −17 for Ga 4s, Ga 4p, Ge 4s and Ge 4p. A shell may have gaps between its marks, so its centre is a mean and needn't be a level. Weight in a distant band can pull a mark far out, and the centre too.", "Densities of states are of both spins, and are converged to about 5%, except beside narrow peaks and in dips. Those at the Fermi level are averaged over about 0.1 eV, so beside a steep edge they take in its tail.", "The rest of the states lies in shells that aren't named, such as most elements' outer s, or in no orbital, as between the atoms. Most metals' empty p shells aren't projected on, so their neighbours' counts and shares take in part of that weight."], "caution": "The crystal's structure or ground state is in some doubt; see the notes after the results.", "values": {"filled_shells": {"Cu 3d": {"electrons_per_atom": 9.7, "centre_eV": -3.39, "lower_mark_eV": -4.8, "upper_mark_eV": -2.2}, "Ga 4s": {"electrons_per_atom": 1.4, "centre_eV": -7.31, "lower_mark_eV": -9.5, "upper_mark_eV": -1.5}, "Ga 4p": {"electrons_per_atom": 2.9, "centre_eV": -3.96, "lower_mark_eV": -7.4, "upper_mark_eV": -0.6}, "Ge 4s": {"electrons_per_atom": 1.6, "centre_eV": -9.19, "lower_mark_eV": -11.5, "upper_mark_eV": -1.7}, "Ge 4p": {"electrons_per_atom": 3.4, "centre_eV": -4.35, "lower_mark_eV": -7.3, "upper_mark_eV": -0.8}}, "states_at_the_fermi_level_per_eV_per_atom": 0.29, "mean_states_per_eV_per_atom_in_ranges_from_the_fermi_level": {"−1.5 to 0 eV": 0.36, "−0.3 to 0 eV": 0.31, "0 to 0.3 eV": 0.26, "0 to 1.5 eV": 0.22}, "shares_at_the_fermi_level_percent": {"Cu 3d": 28, "Ga 4p": 20, "Ge 4p": 19, "Ga 4s": 4, "Ge 4s": 4, "the rest": 25}, "states_at_the_fermi_level_per_eV_per_atom_of_its_element": {"Cu 3d": 0.11, "Ga 4s": 0.093, "Ga 4p": 0.45, "Ge 4s": 0.083, "Ge 4p": 0.44}}, "structure": {"cell": {"a": 4.177, "b": 5.202, "c": 4.509}, "sites": [["Cu", "1a", 0, 0, 0], ["Cu", "1d", 0.5, 0.5, 0.3314], ["Cu", "2g", 0, 0.249, 0.5004], ["Cu", "2h", 0.5, 0.2515, 0.8294], ["Ga", "1b", 0, 0.5, 0.9906], ["Ge", "1c", 0.5, 0, 0.334]], "relaxed_in": "r²SCAN", "starting_structure": "a guess, made by putting other elements into another crystal's structure, and relaxing or resizing it with learned potentials"}, "ground_state": {"method": "r²SCAN", "program": "our DFT code", "energy_above_hull_meV_per_atom": 12, "magnetic_order": "none"}, "notes_on_the_results": {"notes": ["Within 1.5 eV of the Fermi level the density of states, per eV and atom and averaged over about 0.1 eV, is highest (0.44) at −1.45 eV. Within 1.5 eV of the Fermi level it is lowest (0.16) at the upper end of that range.", "The remaining notes are on the crystal's structure and ground state.", "Learned potentials relaxed some other structures of this formula and put them higher, and DFT didn't calculate them, so one may still be lower."]}, "run_times": {"this_property": ["Our DFT code, r²SCAN single point with density of states (8 atoms, 504 k-points, 3,120-point k-mesh for the density of states): 45 s on 16 vCPUs (Intel Xeon)."]}}